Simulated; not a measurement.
{"material": "Pnma LaLuO₃(100) on F-43m GaAs(110)", "family": "junctions of semiconductors and insulators", "design": {"substrate": "GaAs", "film": "LaLuO3", "fit": 1}, "method": "One abrupt interface between two stoichiometric slabs in vacuum, at 0 K, with the film strained to the substrate. Indices are on the axes of each space group's standard setting. Each crystal was relaxed beforehand in r²SCAN+rVV10 in VASP. The learned potential PET-MAD ranked its faces and endings, and with D3 chose the arrangement, and but for magnetic metals and some other magnets set the film's thinning and inner displacements and each slab's far face, which DFT holds as they are. r²SCAN+rVV10 in our DFT code (PAW, 480 eV, dipole correction) relaxed up to 6 Å on each side of the interface, and the same atoms of each slab alone, for up to three pairs of endings. The values are those of the pair with the highest work of separation less the cost of its two cuts, which is the potential's less what the bare slabs gain in DFT. Band edges are those of the unstrained bulk crystals in HSE06, plus any spin–orbit shift from r²SCAN in VASP, lined up by the atoms' potentials in each slab's middle, and followed to the interface along any field there.", "check_against_measurements": {"summary": "The valence offsets were compared with published measurements on 103 pairs, whatever face was measured, and the conduction offsets on 40, many of them derived from measured gaps. They were 0.91 and 0.93 eV off (root mean square). Half of the valence offsets were within 0.38 eV, but 19 missed by over 1 eV, and the worst by 3.9 eV. Sorted afterwards, those with a face that is said to be made neutral by a partly filled plane, or with a warning of a field, did no better than predicting no change, and those with a gap of over 6 eV were about 1.2 eV off. The work and the dipole are unchecked. About a fifth of the library was added after this comparison: most of its magnets, ordered alloys and semimetals, every crystal of over 24 atoms, and those with Pr, Nd or a noble gas.", "properties": {"valence offset": {"bar": "missed, with a mean error in a change of 0.92 eV, against a bar of 0.35 and 1.76 for predicting no change", "least_change_taken_as_resolved": "0.95 eV"}, "conduction offset": {"bar": "missed, with a mean error in a change of 0.70 eV, against a bar of 0.35 and 1.42 for predicting no change", "least_change_taken_as_resolved": "0.95 eV"}}}, "known_limit": "Where our DFT code holds a lanthanide's 4f shell in the core, it uses pslibrary's PAW files with an added f projector. That projector was set by agreement with VASP, so a repeat in VASP isn't wholly independent. Our DFT code often warns that a k-mesh, which is shifted off Γ, lacks the crystal's symmetry. For 107 bulk crystals with that warning, the HSE06 gaps were within 0.1 eV of VASP's. Its effect on the slabs is untested.", "warnings": ["The 4f electrons of Lu are held in the core, as for a trivalent atom, by pslibrary's PAW files with an added f projector that was set by agreement with VASP.", "Nothing tests how far the two crystals would react in time, or whether this interface could be grown. Other faces, endings or oxygen contents can give very different values."], "substrate": {"formula": "GaAs", "space_group": "F-43m", "lattice_lengths_A": [5.65, 5.65, 5.65], "face": "(110)", "cells_in_the_ending": 1, "outer_planes_before_relaxing": "GaAs, GaAs at 2.0 Å", "on_the_relaxed_bare_face": "each element's outermost atom lies at a depth of 0.0 Å for As and 0.7 Å for Ga", "hse06_gap_eV": 1.31, "r2scan_rvv10_gap_without_spin_orbit_coupling_eV": 1.02, "spin_orbit_coupling_included": true, "bare_ionisation_energy_eV": 5.17, "bare_electron_affinity_eV": 3.86}, "film": {"formula": "LaLuO3", "space_group": "Pnma", "lattice_lengths_A": [5.956, 8.295, 5.778], "face": "(100)", "cells_in_the_ending": 1, "outer_planes_before_relaxing": "O₂, LaLu₂O at 1.0 Å, LaO at 1.5 Å, O₂ at 2.3 Å", "on_the_relaxed_bare_face": "each element's outermost atom lies at a depth of 0.0 Å for O, 0.6 Å for La and 0.9 Å for Lu", "note": "The lattice lengths are the unstrained crystal's, and the bare levels the strained film's.", "hse06_gap_eV": 6.56, "r2scan_rvv10_gap_without_spin_orbit_coupling_eV": 5.11, "spin_orbit_coupling_included": true, "bare_ionisation_energy_eV": 6.74, "bare_electron_affinity_eV": 0.18}, "fit": "1 cell of LaLuO₃(100) on 2 of GaAs(110), with [001] along [001], in 45.1 Å² and 118 atoms; the film is strained by −2.2% and −3.7% in the plane and +2.6% along its normal", "values": {"valence_offset_eV": -2.73, "conduction_offset_eV": 2.52, "work_of_separation_J_per_m2": 1.41, "shortest_distance_across_A": 1.89, "interface_dipole_eV": -1.16, "alignment": "straddling (type I), with the lower conduction edge in GaAs and the higher valence edge in GaAs"}, "standard_errors": {}, "definitions": {"valence_offset_eV": "The film's valence edge less the substrate's.", "conduction_offset_eV": "The film's conduction edge less the substrate's.", "work_of_separation_J_per_m2": "The energy to part the interface into two relaxed slabs, with the film still strained.", "shortest_distance_across_A": "The shortest distance between an atom of the substrate and one of the film.", "interface_dipole_eV": "How far joining raises the film's levels against the substrate's, from where a common vacuum level puts them."}, "search": ["the learned potential PET-MAD, with D3's dispersion, relaxed 32 placings, and has a work of separation of 1.39 J/m² for this one", "GaAs ends, before relaxing and in one cell of its face, in GaAs, GaAs at 2.0 Å", "LaLuO₃ ends, before relaxing and in one cell of its face, in O₂, LaLu₂O at 1.0 Å, LaO at 1.5 Å, O₂ at 2.3 Å"], "other_endings": [], "bonding": "shortest distance across 1.89 Å (O–Ga, the film's atom first); contacts within 1.17 times their covalent radii and 0.7 Å of both atoms' shortest: O–Ga 4.4 per nm² at 1.89 Å, La–As 4.4 per nm² at 3.05–3.37 Å, Lu–As 8.9 per nm² at 3.37–3.46 Å", "structure": {"cell_A": [[0.0, 5.65, 0.0], [-7.99, 0.0, 0.0], [0.0, 0.0, 57.6]], "symbols": "Ga As Ga As Ga As Ga As Ga As Ga As Ga As Ga As Ga As Ga As Ga As Ga As Ga As Ga As Ga As Ga As Ga As Ga As Ga As Ga As Ga As Ga As Ga As Ga As O O La O Lu Lu O La O O O O La O Lu Lu O La O O O O La O Lu Lu O La O O O O La O Lu Lu O La O O O O La O Lu Lu O La O O O O La O Lu Lu O La O O O O La O Lu Lu O La O O", "substrate_atoms": 48, "positions_from_the_learned_potential_A": [[-2.0, 2.42, 7.47], [-4.0, 1.23, 6.8], [-4.0, 0.01, 8.96], [-2.0, 4.25, 9.06], [-2.0, 2.81, 11.05], [-4.0, 1.39, 11.02], [-3.99, 0.0, 13.03], [-2.0, 4.24, 13.03], [-2.0, 2.82, 15.03], [-3.99, 1.41, 15.03], [-3.99, 0.0, 17.03], [-2.0, 4.24, 17.03], [-2.0, 2.82, 19.03], [-3.99, 1.41, 19.03], [-3.99, 0.0, 21.02], [-2.0, 4.24, 21.02], [-2.0, 2.82, 23.02], [-3.99, 1.41, 23.02], [-4.0, 0.0, 25.01], [-1.99, 4.25, 25.0], [-1.99, 2.84, 26.97], [-3.98, 1.42, 27.01], [-3.9, 5.58, 28.91], [-1.99, 4.02, 29.07], [-6.0, 2.42, 7.47], [-0.01, 1.23, 6.8], [-0.0, 0.01, 8.96], [-6.0, 4.25, 9.06], [-5.99, 2.81, 11.05], [-0.0, 1.39, 11.02], [-7.99, 0.0, 13.03], [-5.99, 4.24, 13.03], [-5.99, 2.82, 15.03], [0.0, 1.41, 15.03], [0.0, 0.0, 17.03], [-5.99, 4.24, 17.03], [-5.99, 2.82, 19.03], [-7.99, 1.41, 19.03], [-7.99, 0.0, 21.02], [-5.99, 4.24, 21.02], [-5.99, 2.82, 23.02], [0.0, 1.41, 23.02], [-7.98, 0.0, 25.01], [-5.99, 4.23, 25.03], [-5.99, 2.83, 27.05], [-0.0, 1.42, 27.0], [-0.09, 5.58, 28.91], [-5.98, 4.15, 29.11], [-4.11, 4.82, 50.8], [-7.83, 4.82, 50.79], [-1.98, 5.57, 50.21], [-5.97, 2.13, 50.34], [-7.86, 2.91, 49.86], [-4.08, 2.91, 49.86], [-1.97, 3.29, 49.75], [-5.97, 5.62, 49.69], [-3.47, 1.11, 48.68], [-0.48, 1.11, 48.68], [-4.43, 3.82, 48.01], [-7.52, 3.81, 48.0], [-1.97, 2.67, 47.25], [-5.97, 0.67, 47.2], [-7.96, 5.63, 46.87], [-3.98, 5.63, 46.87], [-1.98, 4.93, 46.57], [-5.97, 2.87, 46.46], [-3.5, 1.72, 45.66], [-0.45, 1.71, 45.66], [-4.44, 4.54, 44.98], [-7.49, 4.55, 44.98], [-1.98, 0.04, 44.15], [-5.98, 2.1, 44.11], [-7.97, 2.78, 43.79], [-3.98, 2.78, 43.79], [-1.98, 3.47, 43.48], [-5.98, 5.53, 43.44], [-3.51, 1.03, 42.6], [-0.47, 1.02, 42.6], [-4.47, 3.85, 41.93], [-7.51, 3.86, 41.94], [-1.98, 2.7, 41.09], [-5.98, 0.65, 41.05], [-7.97, 5.61, 40.74], [-3.98, 5.61, 40.74], [-1.98, 4.93, 40.42], [-5.98, 2.87, 40.39], [-3.5, 1.72, 39.55], [-0.45, 1.71, 39.55], [-4.44, 4.54, 38.87], [-7.49, 4.55, 38.87], [-1.98, 0.04, 38.04], [-5.98, 2.1, 38.0], [-7.97, 2.78, 37.68], [-3.98, 2.78, 37.68], [-1.98, 3.47, 37.37], [-5.98, 5.53, 37.33], [-3.51, 1.03, 36.49], [-0.47, 1.02, 36.49], [-4.47, 3.84, 35.85], [-7.48, 3.85, 35.86], [-1.99, 2.71, 34.76], [-5.98, 0.59, 34.86], [-7.99, 5.58, 34.71], [-3.98, 5.58, 34.71], [-1.99, 4.98, 34.41], [-5.98, 2.87, 34.29], [-3.62, 1.6, 33.36], [-0.35, 1.59, 33.36], [-4.42, 4.42, 32.86], [-7.55, 4.42, 32.87], [-1.99, 5.61, 32.04], [-5.98, 2.29, 31.95], [-0.05, 2.76, 31.51], [-3.93, 2.76, 31.5], [-1.99, 3.31, 32.1], [-5.99, 0.05, 31.72], [-3.81, 0.8, 30.59], [-0.17, 0.8, 30.59]], "relaxed_positions_A": [[-2.0, 2.42, 7.47], [-4.0, 1.23, 6.8], [-4.0, 0.01, 8.96], [-2.0, 4.25, 9.06], [-2.0, 2.81, 11.05], [-4.0, 1.39, 11.02], [-3.99, 0.0, 13.03], [-2.0, 4.24, 13.03], [-2.0, 2.82, 15.03], [-3.99, 1.41, 15.03], [-3.99, 0.0, 17.03], [-2.0, 4.24, 17.03], [-2.0, 2.82, 19.03], [-3.99, 1.41, 19.03], [-3.99, 0.0, 21.02], [-2.0, 4.24, 21.02], [-2.0, 2.82, 23.02], [-3.99, 1.41, 23.02], [-4.0, -0.0, 25.02], [-2.0, 4.25, 25.01], [-2.0, 2.82, 26.99], [-3.99, 1.41, 27.01], [-3.91, 5.57, 28.93], [-1.99, 4.03, 29.08], [-6.0, 2.42, 7.47], [-0.01, 1.23, 6.8], [-0.0, 0.01, 8.96], [-6.0, 4.25, 9.06], [-5.99, 2.81, 11.05], [-0.0, 1.39, 11.02], [-7.99, 0.0, 13.03], [-5.99, 4.24, 13.03], [-5.99, 2.82, 15.03], [0.0, 1.41, 15.03], [0.0, 0.0, 17.03], [-5.99, 4.24, 17.03], [-5.99, 2.82, 19.03], [-7.99, 1.41, 19.03], [-7.99, 0.0, 21.02], [-5.99, 4.24, 21.02], [-5.99, 2.82, 23.02], [0.0, 1.41, 23.02], [-7.98, -0.0, 25.02], [-5.99, 4.22, 25.03], [-5.99, 2.83, 27.05], [-0.0, 1.41, 27.01], [-0.08, 5.57, 28.94], [-5.99, 4.14, 29.12], [-4.11, 4.84, 50.81], [-7.83, 4.84, 50.8], [-1.98, 5.59, 50.22], [-5.97, 2.15, 50.35], [-7.87, 2.93, 49.86], [-4.08, 2.93, 49.87], [-1.98, 3.31, 49.75], [-5.97, 5.64, 49.69], [-3.47, 1.13, 48.69], [-0.48, 1.13, 48.69], [-4.43, 3.84, 48.02], [-7.52, 3.84, 48.01], [-1.98, 2.69, 47.26], [-5.97, 0.69, 47.21], [-7.96, 5.65, 46.88], [-3.98, 5.65, 46.88], [-1.98, 4.95, 46.58], [-5.97, 2.89, 46.47], [-3.5, 1.74, 45.67], [-0.45, 1.73, 45.67], [-4.44, 4.56, 44.99], [-7.49, 4.57, 44.99], [-1.99, 0.06, 44.16], [-5.98, 2.12, 44.12], [-7.98, 2.8, 43.8], [-3.98, 2.8, 43.8], [-1.98, 3.49, 43.49], [-5.98, 5.55, 43.45], [-3.52, 1.05, 42.61], [-0.48, 1.04, 42.61], [-4.47, 3.87, 41.94], [-7.51, 3.88, 41.94], [-1.98, 2.72, 41.1], [-5.98, 0.67, 41.06], [-7.98, 5.63, 40.75], [-3.98, 5.63, 40.75], [-1.98, 4.95, 40.43], [-5.98, 2.89, 40.4], [-3.5, 1.74, 39.56], [-0.45, 1.73, 39.56], [-4.44, 4.56, 38.88], [-7.49, 4.57, 38.88], [-1.99, 0.06, 38.04], [-5.98, 2.12, 38.01], [-7.98, 2.8, 37.69], [-3.98, 2.8, 37.69], [-1.98, 3.49, 37.38], [-5.98, 5.55, 37.34], [-3.52, 1.05, 36.5], [-0.48, 1.04, 36.5], [-4.47, 3.86, 35.86], [-7.5, 3.86, 35.86], [-1.99, 2.74, 34.79], [-5.98, 0.6, 34.86], [-7.99, 5.6, 34.72], [-3.98, 5.6, 34.72], [-1.99, 5.01, 34.42], [-5.98, 2.88, 34.3], [-3.63, 1.6, 33.37], [-0.35, 1.6, 33.37], [-4.41, 4.45, 32.87], [-7.56, 4.45, 32.87], [-1.99, 5.63, 32.05], [-5.98, 2.33, 31.95], [-0.05, 2.77, 31.54], [-3.92, 2.77, 31.54], [-1.99, 3.31, 32.12], [-5.98, 0.08, 31.72], [-3.81, 0.84, 30.59], [-0.17, 0.84, 30.59]], "largest_force_eV_per_A": 0.009}, "run_times": ["structure search with the learned potential PET-MAD and D3 (118 atoms): 186 s on 16 vCPUs (AMD EPYC).", "r²SCAN+rVV10 potentials and edges of a bulk crystal in our DFT code (2 atoms): 9 s on 16 vCPUs (Intel Xeon).", "HSE06 band edges of a bulk crystal in our DFT code (2 atoms): 11 s on 16 vCPUs (Intel Xeon).", "r²SCAN+rVV10 potentials and edges of a bulk crystal in our DFT code (20 atoms): 13 s on 16 vCPUs (AMD EPYC).", "HSE06 band edges of a bulk crystal in our DFT code (20 atoms): 108 s on 60 vCPUs (AMD EPYC).", "r²SCAN+rVV10 relaxation of a slab in our DFT code, 2 runs (70 to 118 atoms): 286 to 1,515 s each on 16 vCPUs (AMD EPYC, Intel Xeon).", "r²SCAN+rVV10 single point of a slab in our DFT code, 2 runs (70 to 118 atoms): 104 to 1,939 s each on 16 vCPUs (AMD EPYC, Intel Xeon).", "r²SCAN+rVV10 relaxation of a slab in our DFT code (48 atoms): 22 s on 16 vCPUs (AMD EPYC).", "r²SCAN+rVV10 single point of a slab in our DFT code (48 atoms): 37 s on 16 vCPUs (AMD EPYC)."]}